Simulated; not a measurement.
{"formula": "RaGa2SiSe6", "space_group": "P1", "property": "Bader charges", "method": {"name": "r²SCAN+rVV10, with Bader's analysis of the density", "program": "our DFT code", "known_error": "In our tests on over 100 crystals, our DFT code's and VASP's mean charges of an element differed by 0.01 e in the median, and by about 0.3 e at most, in perchlorates, where our DFT code's match a calculation with all the electrons."}, "notes": ["Sites are numbered by element in the order of the structure's list, and are given only where an element's atoms differ by 0.05 e or more.", "A Bader charge is not an oxidation state: in a salt it's usually smaller, and in an alloy it also counts how the atoms share the space.", "Our own script averages the atoms' charges, and gives any maximum of the density on a bond between two like atoms of a non-metal or metalloid to those atoms.", "The values leave out spin–orbit coupling.", "The remaining notes are on the crystal's structure and ground state.", "Nearly all the compounds of Ra from which the hull is built are copies of like elements' compounds, so a missing competing phase is likelier than usual.", "The gap in r²SCAN+rVV10 is typically 20 to 30% too narrow, by our tests."], "values": {"mean_charges_e": {"Ra": 1.57, "Ga": 1.06, "Si": 2.23, "Se": -0.99}, "charges_of_unlike_sites_e": {"Se1": -1.06, "Se2": -1.05, "Se3": -1.05, "Se4": -0.87, "Se5": -1.04, "Se6": -0.86}, "mean_basin_volumes_Å3": {"Ra": 32.7, "Ga": 14.2, "Si": 8.3, "Se": 32.8}}, "structure": {"cell": {"a": 6.469, "b": 6.555, "c": 6.663, "alpha": 99.41, "beta": 102.92, "gamma": 98.6}, "sites": [["Ra", "1a", 0, 0, 0], ["Ga", "1a", 0.5369, 0.3887, 0.8216], ["Ga", "1a", 0.7994, 0.5313, 0.4129], ["Si", "1a", 0.3824, 0.8157, 0.5526], ["Se", "1a", 0.1262, 0.5891, 0.2867], ["Se", "1a", 0.2491, 0.1206, 0.5759], ["Se", "1a", 0.4342, 0.7308, 0.8752], ["Se", "1a", 0.5723, 0.2556, 0.1388], ["Se", "1a", 0.6986, 0.8729, 0.4579], ["Se", "1a", 0.8822, 0.4432, 0.7511]], "relaxed_in": "r²SCAN+rVV10", "starting_structure": "a guess, made by putting other elements into another crystal's structure, with its cell estimated from like compounds, by learned potentials and a fit to DFT's volumes"}, "ground_state": {"method": "r²SCAN+rVV10", "program": "our DFT code", "energy_above_hull_meV_per_atom": 0, "magnetic_order": "none"}, "run_times": {"this_property": ["Our DFT code, r²SCAN+rVV10 single point with Bader charges (10 atoms, 168 k-points): 18 s on 16 vCPUs (AMD EPYC)."]}}